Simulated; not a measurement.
{"material": "amorphous Si₄₉Al₃₃Y₁₈ oxynitride with 8% N", "family": "silicate, aluminate and oxynitride glasses", "design": {"Al": 33, "Mg": 0, "Sr": 0, "La": 0, "Y": 18, "Sc": 0, "Ta": 0, "Ti": 0, "nitrogen": 8}, "nominal_atomic_percent": {"Si": 18.3, "Al": 12.32, "Y": 6.72, "O": 57.65, "N": 5.01}, "method": "One small cell of this glass, which a learned potential quenched from the melt. r²SCAN in the DFT code relaxed the atoms without spin, in a cell whose volume the potential had set, and HSE06 was run on the result. A gap lies between a cell's highest filled and lowest empty levels at Γ, so tail and defect states count. The formation energy is from the elements' crystals and O₂ and N₂ molecules, with no correction. The quench is many orders of magnitude faster than any real melt's, and the glass has no hydrogen or pores, so a deposited film may be denser or lighter. This composition may crystallise, unmix or lose nitrogen when it is really melted.", "check_against_measurements": "None of these values has been checked against measurements.", "atoms_in_the_cell": {"Al": 11, "N": 4, "O": 48, "Si": 15, "Y": 5}, "shows_crystalline_order": false, "formation_energy_ev_per_atom": -2.951, "r2scan_gap_ev": 3.471, "hse06_gap_ev": 4.457, "relaxation": {"converged": true, "steps": 17, "energy_change_ev": -0.143, "largest_force_left_ev_per_angstrom": 0.03}, "structure_from_the_learned_potential": {"cubic_cell_side_angstrom": 10.268, "positions_angstrom": {"Al": [[0.209, 2.709, 6.085], [9.312, 2.802, 3.578], [8.984, 4.574, 1.109], [7.78, 4.527, 9.008], [4.685, 6.841, 6.084], [0.697, 0.224, 3.78], [2.224, 7.165, 6.729], [5.814, 5.722, 3.281], [5.458, 9.736, 7.301], [5.648, 7.464, 9.059], [4.992, 8.402, 2.651]], "N": [[10.085, 3.798, 2.282], [5.963, 7.803, 7.074], [3.978, 0.228, 6.44], [5.644, 4.108, 2.531]], "O": [[6.915, 2.711, 5.617], [8.565, 8.835, 1.672], [9.323, 6.523, 4.052], [4.667, 9.598, 1.455], [3.348, 1.316, 0.247], [0.16, 0.361, 2.11], [3.997, 6.945, 2.598], [7.318, 3.202, 8.079], [8.157, 6.021, 6.332], [1.545, 5.689, 9.085], [5.893, 1.836, 1.173], [3.652, 2.315, 8.119], [9.439, 3.942, 5.097], [4.963, 9.29, 8.966], [6.504, 7.327, 2.636], [2.352, 7.916, 8.335], [7.135, 6.153, 8.634], [8.604, 8.317, 7.702], [2.365, 7.502, 0.63], [1.802, 3.277, 9.723], [10.243, 9.076, 4.492], [2.364, 2.642, 2.442], [7.291, 4.034, 0.396], [8.575, 0.425, 10.162], [9.539, 4.455, 9.617], [0.517, 3.86, 7.412], [5.003, 5.741, 4.816], [4.567, 3.664, 10.219], [7.667, 2.358, 3.255], [0.81, 7.016, 5.84], [2.095, 5.219, 1.717], [6.685, 8.008, 0.166], [3.378, 5.828, 6.787], [1.821, 4.467, 4.186], [4.924, 9.384, 4.099], [0.062, 1.696, 4.508], [9.124, 1.674, 6.915], [2.493, 10.255, 4.045], [2.043, 2.232, 6.093], [7.278, 4.871, 4.134], [4.888, 2.53, 4.309], [1.405, 7.382, 3.141], [3.37, 8.069, 5.641], [6.779, 0.652, 7.515], [8.507, 6.229, 1.225], [0.41, 9.363, 10.102], [4.274, 6.481, 9.468], [1.686, 0.428, 8.023]], "Si": [[7.486, 2.07, 6.966], [7.649, 7.531, 1.409], [7.582, 7.15, 7.336], [3.621, 9.608, 5.051], [2.806, 1.251, 7.156], [6.449, 3.148, 4.004], [2.448, 6.724, 2.115], [0.787, 4.269, 8.914], [5.843, 3.459, 1.015], [2.698, 6.731, 9.444], [3.338, 2.707, 9.692], [1.489, 3.978, 2.656], [8.628, 5.353, 4.937], [9.603, 9.908, 0.946], [0.322, 7.518, 4.39]], "Y": [[2.633, 9.64, 9.863], [3.443, 3.987, 5.371], [6.352, 0.067, 0.089], [9.671, 10.104, 8.206], [4.017, 1.359, 2.525]]}}, "structure_relaxed_by_dft": {"cubic_cell_side_angstrom": 10.268, "positions_angstrom": {"Al": [[0.243, 2.691, 6.126], [9.367, 2.765, 3.586], [8.96, 4.51, 1.142], [7.774, 4.492, 9.006], [4.69, 6.817, 6.063], [0.635, 0.18, 3.817], [2.233, 7.102, 6.678], [6.012, 5.708, 3.308], [5.478, 9.735, 7.268], [5.633, 7.48, 9.058], [4.938, 8.406, 2.599]], "N": [[10.128, 3.761, 2.279], [5.973, 7.787, 7.071], [3.997, 0.229, 6.404], [5.696, 4.138, 2.544]], "O": [[7.034, 2.586, 5.555], [8.652, 8.756, 1.667], [9.291, 6.489, 4.084], [4.653, 9.597, 1.378], [3.166, 1.351, 0.428], [0.109, 0.396, 2.154], [3.841, 7.073, 2.605], [7.348, 3.184, 8.035], [8.206, 5.962, 6.396], [1.545, 5.69, 9.028], [5.812, 1.822, 1.219], [3.693, 2.137, 8.273], [9.488, 3.9, 5.116], [4.954, 9.31, 8.932], [6.476, 7.359, 2.61], [2.391, 7.904, 8.273], [7.117, 6.124, 8.653], [8.602, 8.27, 7.757], [2.311, 7.547, 0.559], [1.783, 3.287, 9.731], [10.113, 9.074, 4.513], [2.543, 2.892, 2.825], [7.279, 3.94, 0.373], [8.576, 0.382, 10.181], [9.53, 4.469, 9.657], [0.448, 3.84, 7.458], [5.051, 5.815, 4.736], [4.516, 3.647, 0.01], [7.74, 2.364, 3.16], [0.788, 7.075, 5.827], [2.042, 5.287, 1.659], [6.709, 8.038, 0.139], [3.387, 5.774, 6.691], [1.699, 4.814, 4.171], [4.869, 9.448, 4.019], [0.11, 1.686, 4.549], [9.181, 1.615, 6.949], [2.426, 10.235, 4.072], [2.128, 2.333, 6.126], [7.339, 4.804, 4.199], [4.995, 2.457, 4.244], [1.258, 7.476, 3.059], [3.383, 8.054, 5.609], [6.818, 0.624, 7.537], [8.399, 6.146, 1.28], [0.471, 9.444, 10.126], [4.263, 6.496, 9.469], [1.69, 0.425, 7.96]], "Si": [[7.552, 2.02, 6.953], [7.646, 7.522, 1.385], [7.588, 7.108, 7.361], [3.599, 9.594, 5.03], [2.846, 1.272, 7.145], [6.525, 3.086, 3.974], [2.351, 6.813, 2.071], [0.768, 4.272, 8.933], [5.814, 3.446, 1.048], [2.681, 6.748, 9.411], [3.294, 2.678, 9.773], [1.473, 4.124, 2.703], [8.678, 5.303, 4.998], [9.624, 9.904, 0.961], [0.258, 7.528, 4.376]], "Y": [[2.689, 9.678, 9.827], [3.433, 4.01, 4.999], [6.35, 0.114, 0.049], [9.696, 10.053, 8.209], [3.993, 1.306, 2.594]]}}, "run_times": ["a learned potential's quench at 7 K/ps in LAMMPS, 4 melts to a run, 4 runs (399 atoms): 2,717 to 3,785 s each on 4 vCPUs (AMD EPYC, Intel Xeon).", "a learned potential's quench of 6 small cells in LAMMPS (83 atoms): 206 s on 4 vCPUs (AMD EPYC).", "r²SCAN relaxation, 6 runs (78 to 83 atoms): 23 to 108 s each on 16 vCPUs (AMD EPYC, Intel Xeon).", "r²SCAN single point, 6 runs (78 to 83 atoms): 9 to 13 s each on 16 vCPUs (Intel Xeon).", "HSE06 single point, 6 runs (78 to 83 atoms): 24 to 38 s each on 16 vCPUs (Intel Xeon)."]}